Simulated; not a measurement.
{"subject": "Diffusion of C along the coincidence interface of Cu(111) with Ru(0001)", "series": ["Solutes and the host's own atoms diffusing along the coincidence interface of Cu(111) with Ru(0001), in which the moving element changes", "Diffusion of C along interfaces of Cu (fcc), in which the liner or cap changes"], "method": "Plane-wave PAW r²SCAN, at a cutoff of 450 eV, with no spin–orbit coupling, zero-point energy, tunnelling or entropy. The periodic cell has 139 sites and one defect, 9.1 Å from its images. Its size is fixed, as are the atoms at its second interface, 14.7 Å away through the Cu and 8.7 Å on the other side. The perfect crystal's cell has 108 sites, and meshes that are about as dense. A learned potential proposed the defect's forms and the hops between them, some of several atoms at once, from 4.5 Å into the Cu, where heights are negative, to 1.0 Å beyond the interface. The guest wasn't tried on the sites of the Ru or inside that, where it may lie lower. An optimiser of ours then relaxed on r²SCAN's forces the forms that might be lowest, and the forms and saddles of the lowest routes, aiming at 0.03 eV/Å, on 6 k-points and with a Gaussian smearing of 0.25 eV. Those runs had no spin. Hops in which atoms pass from site to site in a ring round the cell were left out. Each relaxed hop was traced from end to end, in steps that move no atom by more than about 1 Å, so a short one may have no points but its ends and its top. No frequencies were calculated. Each energy is a single point on 35 k-points, with a search for lower electronic states, extrapolated from a smearing of 0.15 eV. There the program solves a few k-points and interpolates to the rest, and the search's trials take a coarser mesh. The other methods are such single points on r²SCAN's deciding structures, on 35 k-points, scaled to their own volume of Cu: PBEsol (390 eV, lengths × 0.9964) and RPBE (390 eV, lengths × 1.0269). Lengths, charges and moments are r²SCAN's. A route is a chain of hops that carries C on without end, at least partly along the named direction, and its migration barrier is its highest point over that defect's lowest form. Each activation energy counts from the lowest state in its own cell, so where the interface binds the mover it can have a higher one than the crystal and still carry more. An activation energy adds the cost of forming that defect from the lowest state of C in the same cell, with the host's atoms taken from or given to the perfect crystal. C was made to travel only as an interstitial.", "known_errors": "In random cases without a gap, a second search, twice as hard and on another potential, changed the easiest direction's value by 0.03 eV on average (2% of the mean value), and by over 0.1 eV in 4 of 32, and the other direction's by 0.02 eV on average (1% of the mean value), and by over 0.1 eV in 3 of 32. In tests, mostly of metals' grain boundaries, a new search in a cell of about twice the area changed the easiest direction's value by 0.15 eV on average (8% of the mean value), and by over 0.1 eV in 7 of 12, and the other direction's by 0.13 eV on average (6% of the mean value), and by over 0.1 eV in 3 of 11. One ordered boundary or interface at 0 K isn't a real one, which is more disordered and has many routes.", "lab_check": "This sort missed its lab check, of activation energies along wires' interfaces. Differences between liners or caps were off by 0.39 eV, or 128% of their measured size. Real liners and caps are often amorphous, and ours are crystals.", "clean_interface": {"method": "r²SCAN", "surface_cells_of_wire_and_partner": [13, 12], "angle_between_their_shortest_lattice_vectors_deg": 16.1, "wire_strain_percent": 0, "partner_principal_strains_percent": [-2.7, -2.7], "wire_thickness_A": 14.7, "partner_thickness_A": 8.7, "wire_atoms_in_a_full_layer": 13, "wire_atoms_added_at_the_interface": 0, "wires_outer_layers": [{"atoms": 13, "spacing_from_the_partners_first_layer_A": 2.29}], "pairs_across_the_interface": {"Cu-Ru": {"shortest_A": 2.47, "within_3.34_A": {"pairs_per_nm2": 58.4, "mean_A": 2.85}}}, "work_of_separation_J_m2": 3.27, "work_of_parting_one_layer_within_the_wire_J_m2": 3.22, "found_by": "learned potentials' searches over translations and the number of the wire's atoms, with the lowest forms relaxed in r²SCAN. The orientation and termination were chosen, and the interface was kept sharp."}, "doubts": ["Some of these results are doubtful; see the notes after them."], "in_the_perfect_crystal": [{"defect": "C on a site", "searched": {"PET-MAD": {"starts": 5, "forms": 1}, "r²SCAN": {"forms": 1}}, "forms": [{"form": "A", "C": {"neighbours_A": {"Cu": [1.89, 1.89, 1.89, 1.89, 2.04]}, "next_atom_beyond_those_A": 2.96, "Voronoi_volume_A3": 9.7, "from_the_nearest_Cu_site_A": 1.55, "Bader_charge_e": -0.89}, "over_the_lowest_form_eV": {"r²SCAN": 0.0}}], "lowest_form_over_the_lowest_state_of_C_here_eV": {"r²SCAN": 1.0, "PBEsol": 1.09, "RPBE": 0.93}}, {"defect": "C as an interstitial", "searched": {"PET-MAD": {"starts": 19, "forms": 1, "paths": 3}, "r²SCAN": {"forms": 1, "paths": 1}}, "forms": [{"form": "A", "C": {"neighbours_A": {"Cu": [1.9, 1.91, 1.91, 1.91, 1.91, 1.91]}, "next_atom_beyond_those_A": 3.13, "Voronoi_volume_A3": 6.9, "Bader_charge_e": -1.01}, "over_the_lowest_form_eV": {"r²SCAN": 0.0}}], "lowest_form_over_the_lowest_state_of_C_here_eV": {"r²SCAN": 0.0, "PBEsol": 0.0, "RPBE": 0.0}, "main_hops": [{"hop": 1, "between_forms": ["A", "A"], "atoms_that_move_A": [["C", 2.53]], "C_at_the_top": {"neighbours_A": {"Cu": [1.78, 1.78, 2.07, 2.07, 2.08, 2.08]}, "next_atom_beyond_those_A": 2.88, "Voronoi_volume_A3": 7.6, "Bader_charge_e": -0.94}, "top_over_its_two_ends_eV": {"r²SCAN": [1.16, 1.16]}, "top_over_the_lowest_form_eV": {"r²SCAN": 1.16}}], "lowest_route_in_any_direction": {"hops_in_a_repeat": 1, "repeat_A": 2.53, "highest_hop": 1, "migration_barrier_eV": {"r²SCAN": 1.16, "PBEsol": 1.2, "RPBE": 1.06}}}], "at_the_interface": [{"defect": "C on a site", "searched": {"PET-MAD": {"starts": 26, "forms": 12}, "r²SCAN": {"forms": 2}}, "forms": [{"form": "A", "C": {"height_A": -0.11, "neighbours_A": {"Ru": [1.98, 1.98, 1.98], "Cu": [2.0, 2.04]}, "next_atom_beyond_those_A": 2.82, "Voronoi_volume_A3": 10.5, "from_the_nearest_Cu_site_A": 1.37, "Bader_charge_e": -0.8}, "over_the_lowest_form_eV": {"r²SCAN": 0.0}}], "lowest_form_over_the_lowest_state_of_C_here_eV": {"r²SCAN": 0.94, "PBEsol": 1.05, "RPBE": 0.95}}, {"defect": "C as an interstitial", "searched": {"PET-MAD": {"starts": 105, "forms": 20, "paths": 70}, "r²SCAN": {"forms": 6, "paths": 6, "further_tops_looked_at": 5}}, "forms": [{"form": "A", "C": {"height_A": -0.04, "neighbours_A": {"Ru": [1.96, 1.98, 1.99], "Cu": [1.96, 2.01, 2.05]}, "next_atom_beyond_those_A": 3.06, "Voronoi_volume_A3": 8.3, "Bader_charge_e": -0.88}, "over_the_lowest_form_eV": {"r²SCAN": 0.0}}, {"form": "B", "C": {"height_A": -0.03, "neighbours_A": {"Cu": [1.93, 2.0, 2.13], "Ru": [1.95, 1.96, 2.02]}, "next_atom_beyond_those_A": 2.89, "Voronoi_volume_A3": 8.3, "Bader_charge_e": -0.88}, "over_the_lowest_form_eV": {"r²SCAN": 0.25}}, {"form": "C", "C": {"height_A": -0.15, "neighbours_A": {"Cu": [1.9, 1.99, 2.01], "Ru": [1.96, 2.0, 2.07]}, "next_atom_beyond_those_A": 3.0, "Voronoi_volume_A3": 8.2, "Bader_charge_e": -0.89}, "over_the_lowest_form_eV": {"r²SCAN": 0.63}}, {"form": "D", "C": {"height_A": -0.14, "neighbours_A": {"Cu": [1.92, 1.92, 2.07], "Ru": [1.96, 2.0, 2.07]}, "next_atom_beyond_those_A": 2.86, "Voronoi_volume_A3": 8.2, "Bader_charge_e": -0.89}, "over_the_lowest_form_eV": {"r²SCAN": 0.65}}, {"form": "E", "C": {"height_A": -0.13, "neighbours_A": {"Cu": [1.94, 1.94, 1.94], "Ru": [1.99, 1.99, 2.0]}, "next_atom_beyond_those_A": 3.05, "Voronoi_volume_A3": 7.7, "Bader_charge_e": -0.92}, "over_the_lowest_form_eV": {"r²SCAN": 0.74}}], "lowest_form_over_the_lowest_state_of_C_here_eV": {"r²SCAN": 0.0, "PBEsol": 0.0, "RPBE": 0.0}, "main_hops": [{"hop": 1, "between_forms": ["D", "B"], "atoms_that_move_A": [["C", 1.49]], "C_at_the_top": {"height_A": -0.15, "neighbours_A": {"Cu": [1.89, 1.91, 2.04], "Ru": [1.92, 1.92, 2.36]}, "next_atom_beyond_those_A": 2.89, "Voronoi_volume_A3": 8.1, "Bader_charge_e": -0.89}, "top_over_its_two_ends_eV": {"r²SCAN": [0.14, 0.54]}, "top_over_the_lowest_form_eV": {"r²SCAN": 0.8}}, {"hop": 2, "between_forms": ["A", "D"], "atoms_that_move_A": [["C", 1.45]], "C_at_the_top": {"height_A": -0.14, "neighbours_A": {"Cu": [1.88, 1.96, 2.01], "Ru": [1.9, 1.93]}, "next_atom_beyond_those_A": 2.55, "Voronoi_volume_A3": 8.2, "Bader_charge_e": -0.87}, "top_over_its_two_ends_eV": {"r²SCAN": [0.8, 0.15]}, "top_over_the_lowest_form_eV": {"r²SCAN": 0.8}}, {"hop": 3, "between_forms": ["A", "C"], "atoms_that_move_A": [["C", 1.5]], "C_at_the_top": {"height_A": -0.19, "neighbours_A": {"Cu": [1.86, 1.93], "Ru": [1.9, 1.96]}, "next_atom_beyond_those_A": 2.26, "Voronoi_volume_A3": 8.3, "Bader_charge_e": -0.88}, "top_over_its_two_ends_eV": {"r²SCAN": [0.91, 0.28]}, "top_over_the_lowest_form_eV": {"r²SCAN": 0.91}}, {"hop": 4, "between_forms": ["E", "D"], "atoms_that_move_A": [["C", 2.72]], "C_at_the_top": {"height_A": -0.18, "neighbours_A": {"Cu": [1.86, 1.93], "Ru": [1.91, 1.94]}, "next_atom_beyond_those_A": 2.23, "Voronoi_volume_A3": 8.0, "Bader_charge_e": -0.87}, "top_over_its_two_ends_eV": {"r²SCAN": [0.35, 0.43]}, "top_over_the_lowest_form_eV": {"r²SCAN": 1.08}}], "lowest_route_along_[-101]": {"hops_in_a_repeat": 6, "repeat_A": {"[-101]": 8.85, "[1-21]": 2.19}, "highest_hop": 4, "migration_barrier_eV": {"r²SCAN": 1.08, "PBEsol": 1.08, "RPBE": 1.01}}, "lowest_route_along_[1-21]": {"hops_in_a_repeat": 6, "repeat_A": {"[-101]": 8.85, "[1-21]": 2.19}, "highest_hop": 4, "migration_barrier_eV": {"r²SCAN": 1.08, "PBEsol": 1.08, "RPBE": 1.01}}}], "result": {"in the perfect crystal": {"carried_in_r²SCAN_by": "C as an interstitial", "activation_energy_eV": {"r²SCAN": 1.16, "PBEsol": 1.2, "RPBE": 1.06}}, "along [-101]": {"carried_in_r²SCAN_by": "C as an interstitial", "activation_energy_eV": {"r²SCAN": 1.08, "PBEsol": 1.08, "RPBE": 1.01}}, "along [1-21]": {"carried_in_r²SCAN_by": "C as an interstitial", "activation_energy_eV": {"r²SCAN": 1.08, "PBEsol": 1.08, "RPBE": 1.01}}, "segregation_energy_eV_negative_if_bound": {"r²SCAN": -2.0, "PBEsol": -1.98, "RPBE": -2.03}, "easiest_top_over_the_lowest_state_in_the_perfect_crystal_eV": {"r²SCAN": -0.92, "PBEsol": -0.9, "RPBE": -1.02}, "easiest_direction_less_the_perfect_crystal_eV": {"r²SCAN": -0.08, "PBEsol": -0.12, "RPBE": -0.05}, "agreement": "In r²SCAN and PBEsol the activation energy is lower along the interface. In RPBE the difference is within 0.05 eV of zero. They span 0.07 eV, or 58% of the largest.", "with_the_segregation_energy_counted": {"about": "That difference plus the segregation energy is the change in the activation energy of the flux of C, while it's dilute and in equilibrium with the perfect crystal. A strongly bound one soon fills its sites, and then gains less.", "easiest_direction_less_the_perfect_crystal_eV": {"r²SCAN": -2.08, "PBEsol": -2.1, "RPBE": -2.08}, "agreement": "The methods agree on the sign. In r²SCAN, PBEsol and RPBE that flux has a lower activation energy along the interface. They span 0.02 eV, or 1% of the largest."}, "log10_rates": {"about": "The common logarithm of (kT/h) exp(−E/kT), per second, with that activation energy as E. The prefactor is assumed, and entropies and correlation are left out, so it may be off by a few powers of ten.", "at_100_C": {"easiest direction": {"r²SCAN": -1.7, "PBEsol": -1.7, "RPBE": -0.8, "spread": 0.9}, "perfect crystal": {"r²SCAN": -2.8, "PBEsol": -3.3, "RPBE": -1.4, "spread": 1.9}}, "at_400_C": {"easiest direction": {"r²SCAN": 5.1, "PBEsol": 5.1, "RPBE": 5.6, "spread": 0.5}, "perfect crystal": {"r²SCAN": 4.5, "PBEsol": 4.2, "RPBE": 5.2, "spread": 1.0}}}}, "structures": {"of": "C as an interstitial, at the interface, relaxed in r²SCAN", "cell_A": [[8.8487, 2.1895, 0.0], [-6.3205, 6.5684, 0.0], [0.0, 0.0, 23.3596]], "interface_at_z_A": 11.68, "symbols": "Cu Cu Cu Cu Cu Cu Cu Cu Cu Cu Cu Cu Cu Ru Ru Ru Ru Ru Ru Ru Ru Ru Ru Ru Ru Cu Cu Cu Cu Cu Cu Cu Cu Cu Cu Cu Cu Cu Cu Cu Cu Cu Cu Cu Cu Cu Cu Cu Cu Cu Cu Cu Cu Cu Cu Cu Cu Cu Cu Cu Cu Cu Cu Cu Cu Cu Cu Cu Cu Cu Cu Cu Cu Cu Cu Cu Cu Cu Cu Cu Cu Cu Cu Cu Cu Cu Cu Cu Cu Cu Ru Ru Ru Ru Ru Ru Ru Ru Ru Ru Ru Ru Ru Ru Ru Ru Ru Ru Ru Ru Ru Ru Ru Ru Ru Ru Ru Ru Ru Ru Ru Ru Ru Ru Ru Ru Cu Cu Cu Cu Cu Cu Cu Cu Cu Cu Cu Cu Cu C", "lowest_form_A": [[6.8, 3.75, 21.5], [-3.46, 3.74, 21.6], [-4.78, 5.82, 21.5], [0.41, 1.44, 21.44], [-0.87, 3.7, 21.48], [-2.17, 5.87, 21.46], [3.01, 1.43, 21.48], [1.75, 3.52, 21.5], [0.4, 5.75, 21.46], [5.54, 1.46, 21.46], [4.34, 3.64, 21.6], [2.89, 5.7, 21.6], [1.63, 7.96, 21.48], [-6.3, 6.56, 19.22], [5.71, 5.42, 19.2], [6.29, 2.88, 19.21], [0.62, 6.95, 19.21], [3.18, 6.23, 19.2], [3.74, 3.63, 19.2], [-1.93, 7.63, 19.21], [1.25, 4.4, 19.21], [1.86, 1.82, 19.22], [-3.76, 5.81, 19.21], [-1.25, 5.08, 19.21], [-0.64, 2.51, 19.22], [8.04, 2.85, 0.17], [-2.1, 2.89, 0.22], [-3.37, 5.11, 0.24], [1.7, 0.7, 0.17], [0.41, 2.86, 0.17], [-0.86, 5.06, 0.19], [-2.07, 7.27, 0.19], [2.98, 2.86, 0.21], [1.66, 5.01, 0.23], [0.44, 7.22, 0.18], [5.54, 2.86, 0.22], [4.23, 5.06, 0.28], [2.95, 7.23, 0.21], [-5.85, 6.48, 2.24], [-0.81, 2.09, 2.25], [-2.08, 4.3, 2.27], [-3.33, 6.51, 2.26], [1.72, 2.11, 2.25], [0.44, 4.28, 2.25], [-0.8, 6.48, 2.25], [4.26, 2.11, 2.26], [2.98, 4.29, 2.28], [1.72, 6.47, 2.26], [6.8, 2.09, 2.25], [5.52, 4.29, 2.29], [4.26, 6.49, 2.29], [-2.04, 5.72, 4.31], [3.01, 1.36, 4.32], [1.73, 3.52, 4.32], [0.48, 5.71, 4.3], [5.54, 1.34, 4.3], [4.27, 3.54, 4.34], [3.01, 5.72, 4.32], [1.76, 7.9, 4.3], [6.81, 3.52, 4.32], [-3.31, 3.53, 4.34], [-4.56, 5.73, 4.32], [0.49, 1.33, 4.3], [-0.79, 3.51, 4.31], [-0.76, 4.93, 6.34], [-2.02, 7.16, 6.36], [3.02, 2.78, 6.4], [1.76, 4.95, 6.36], [0.51, 7.15, 6.33], [5.55, 2.77, 6.37], [4.29, 4.96, 6.41], [3.06, 7.16, 6.36], [8.1, 2.76, 6.36], [-2.03, 2.74, 6.39], [-3.27, 4.96, 6.4], [1.79, 0.58, 6.39], [0.5, 2.73, 6.37], [0.53, 4.14, 8.38], [-0.74, 6.35, 8.34], [4.28, 2.02, 8.43], [3.04, 4.23, 8.48], [1.83, 6.41, 8.35], [6.82, 2.02, 8.37], [5.55, 4.19, 8.47], [4.35, 6.4, 8.47], [-5.75, 6.41, 8.43], [-0.75, 1.97, 8.48], [-1.98, 4.14, 8.44], [-3.23, 6.37, 8.46], [1.79, 2.0, 8.48], [7.83, 3.31, 12.84], [4.61, 6.56, 12.83], [5.28, 4.02, 12.83], [-0.48, 8.1, 12.84], [2.17, 7.29, 12.8], [2.74, 4.68, 12.83], [3.36, 2.21, 12.83], [0.15, 5.4, 12.78], [0.8, 2.9, 12.81], [1.47, 0.37, 12.81], [-2.4, 6.23, 12.84], [-1.72, 3.66, 12.82], [2.51, 8.74, 14.93], [5.67, 5.47, 14.96], [6.31, 2.92, 14.96], [0.62, 6.92, 14.96], [3.15, 6.19, 14.95], [3.78, 3.65, 14.96], [-1.91, 7.66, 14.93], [1.25, 4.38, 14.92], [1.88, 1.82, 14.94], [-3.81, 5.83, 14.96], [-1.29, 5.11, 14.92], [-0.65, 2.55, 14.96], [7.79, 3.26, 17.12], [4.63, 6.56, 17.11], [5.25, 3.99, 17.12], [-0.44, 8.01, 17.09], [2.1, 7.29, 17.11], [2.72, 4.74, 17.13], [3.36, 2.17, 17.09], [0.2, 5.46, 17.08], [0.83, 2.92, 17.09], [-4.85, 6.92, 17.1], [-2.32, 6.19, 17.1], [-1.69, 3.64, 17.1], [1.8, 7.94, 10.36], [-3.23, 3.42, 10.59], [-0.63, 3.42, 10.54], [-4.5, 5.64, 10.56], [3.05, 1.15, 10.55], [-1.93, 5.5, 10.48], [5.52, 1.19, 10.35], [1.88, 3.44, 10.56], [4.29, 3.4, 10.56], [0.65, 5.57, 10.28], [6.77, 3.46, 10.53], [3.14, 5.7, 10.54], [0.52, 1.28, 10.58], [0.59, 6.98, 11.64]], "top_of_the_easiest_route_A": [[6.8, 3.75, 21.5], [-3.46, 3.74, 21.6], [-4.78, 5.82, 21.5], [0.41, 1.44, 21.44], [-0.87, 3.7, 21.48], [-2.17, 5.87, 21.46], [3.01, 1.43, 21.48], [1.75, 3.52, 21.5], [0.4, 5.75, 21.46], [5.54, 1.46, 21.46], [4.34, 3.64, 21.6], [2.89, 5.7, 21.6], [1.63, 7.96, 21.48], [-6.3, 6.56, 19.22], [5.71, 5.42, 19.2], [6.29, 2.88, 19.21], [0.62, 6.95, 19.21], [3.18, 6.23, 19.2], [3.74, 3.63, 19.2], [-1.93, 7.63, 19.21], [1.25, 4.4, 19.21], [1.86, 1.82, 19.22], [-3.76, 5.81, 19.21], [-1.25, 5.08, 19.21], [-0.64, 2.51, 19.22], [8.06, 2.84, 0.17], [-2.08, 2.87, 0.21], [-3.36, 5.09, 0.23], [1.72, 0.69, 0.17], [0.43, 2.85, 0.17], [-0.84, 5.05, 0.19], [-2.06, 7.25, 0.18], [3.0, 2.85, 0.22], [1.68, 5.0, 0.23], [0.46, 7.2, 0.18], [5.56, 2.84, 0.22], [4.24, 5.04, 0.27], [2.97, 7.22, 0.22], [-5.82, 6.46, 2.25], [-0.78, 2.06, 2.24], [-2.05, 4.27, 2.26], [-3.3, 6.48, 2.26], [1.75, 2.08, 2.25], [0.47, 4.26, 2.26], [-0.77, 6.46, 2.24], [4.29, 2.08, 2.26], [3.01, 4.26, 2.28], [1.75, 6.45, 2.26], [6.83, 2.06, 2.25], [5.55, 4.26, 2.28], [4.28, 6.47, 2.29], [-2.0, 5.67, 4.3], [3.05, 1.31, 4.32], [1.78, 3.49, 4.33], [0.52, 5.68, 4.31], [5.58, 1.3, 4.29], [4.31, 3.5, 4.32], [3.05, 5.69, 4.33], [1.8, 7.87, 4.31], [6.85, 3.48, 4.31], [-3.26, 3.49, 4.32], [-4.52, 5.69, 4.33], [0.53, 1.3, 4.32], [-0.74, 3.48, 4.31], [-0.7, 4.88, 6.36], [-1.97, 7.07, 6.33], [3.08, 2.73, 6.38], [1.82, 4.92, 6.38], [0.55, 7.11, 6.35], [5.6, 2.72, 6.34], [4.35, 4.92, 6.37], [3.1, 7.12, 6.38], [8.15, 2.71, 6.39], [-1.96, 2.7, 6.37], [-3.22, 4.9, 6.38], [1.84, 0.54, 6.41], [0.56, 2.7, 6.39], [0.63, 4.11, 8.44], [-0.67, 6.26, 8.37], [4.37, 1.87, 8.34], [3.13, 4.16, 8.43], [1.85, 6.38, 8.39], [6.86, 1.97, 8.41], [5.64, 4.14, 8.39], [4.4, 6.35, 8.43], [-5.72, 6.36, 8.47], [-0.66, 1.94, 8.46], [-1.92, 4.08, 8.45], [-3.18, 6.29, 8.45], [1.88, 1.95, 8.5], [7.83, 3.3, 12.82], [4.61, 6.59, 12.84], [5.34, 4.04, 12.79], [-0.4, 8.06, 12.84], [2.09, 7.3, 12.85], [2.64, 4.82, 12.85], [3.35, 2.22, 12.79], [0.15, 5.49, 12.84], [0.8, 2.92, 12.82], [1.48, 0.38, 12.82], [-2.36, 6.27, 12.82], [-1.7, 3.68, 12.82], [2.52, 8.76, 14.94], [5.67, 5.46, 14.95], [6.32, 2.92, 14.98], [0.62, 6.93, 14.93], [3.15, 6.2, 14.97], [3.78, 3.65, 14.98], [-1.91, 7.69, 14.91], [1.23, 4.37, 14.98], [1.89, 1.84, 14.92], [-3.81, 5.84, 14.94], [-1.29, 5.11, 14.93], [-0.66, 2.55, 14.95], [7.78, 3.27, 17.11], [4.64, 6.56, 17.13], [5.25, 4.0, 17.12], [-0.44, 8.01, 17.09], [2.09, 7.3, 17.1], [2.72, 4.74, 17.12], [3.36, 2.18, 17.1], [0.19, 5.48, 17.08], [0.83, 2.91, 17.11], [-4.85, 6.93, 17.1], [-2.32, 6.2, 17.07], [-1.69, 3.64, 17.1], [1.79, 7.92, 10.46], [-3.23, 3.36, 10.55], [-0.55, 3.38, 10.54], [-4.46, 5.63, 10.55], [3.14, 1.06, 10.54], [-1.86, 5.42, 10.52], [5.65, 0.98, 10.42], [2.03, 3.4, 10.58], [4.51, 3.08, 10.35], [0.7, 5.56, 10.42], [6.89, 3.44, 10.49], [3.09, 5.81, 10.45], [0.61, 1.27, 10.58], [3.94, 4.43, 11.5]]}, "notes_on_the_results": {"doubts": ["For C on a site, at the interface: in its lowest form the two sides have sheared by 0.4 Å, which one defect couldn't do to a wide interface, so its energy depends on the cell's coverage.", "For C on a site, at the interface: the host can rebuild around it into a structure that is 0.39 eV lower in r²SCAN, at the relaxations' settings. That was set aside, so its forms here are only metastable."]}, "run_times": ["search for forms and paths on the learned potential PET-MAD, 13 runs (108 to 140 atoms): 3 to 267 s each on 8 vCPUs (AMD EPYC, Intel Xeon).", "search for forms and paths on the learned potential PET-MAD (140 atoms): 1,560 s on 16 vCPUs (AMD EPYC).", "r²SCAN relaxations of forms, paths and saddles in the DFT code, 22 runs (108 to 140 atoms): 204 to 11,090 s each on 8 vCPUs (AMD EPYC, Intel Xeon).", "r²SCAN single point, with a search for lower electronic states, in the DFT code, 13 runs (108 to 140 atoms): 36 to 68 s each on one H100.", "PBEsol stresses of the perfect crystal, for its lattice, in the DFT code (1 atoms): 4 s on 16 vCPUs (AMD EPYC).", "PBEsol single point, with a search for lower electronic states, in the DFT code, 3 runs (139 to 140 atoms): 26 to 28 s each on one H100.", "RPBE stresses of the perfect crystal, for its lattice, in the DFT code (1 atoms): 5 s on 16 vCPUs (AMD EPYC).", "RPBE single point, with a search for lower electronic states, in the DFT code, 3 runs (139 to 140 atoms): 28 to 35 s each on one H100.", "r²SCAN single point, with a search for lower electronic states, in the DFT code (139 atoms): 76 s on one H200.", "PBEsol single point, with a search for lower electronic states, in the DFT code (139 atoms): 581 s on 16 vCPUs (AMD EPYC).", "RPBE single point, with a search for lower electronic states, in the DFT code (139 atoms): 667 s on 16 vCPUs (Intel Xeon).", "PBEsol single point, with a search for lower electronic states, in the DFT code, 4 runs (108 to 109 atoms): 364 to 705 s each on 8 vCPUs (AMD EPYC, AMD EPYC 9755, Intel Xeon).", "RPBE single point, with a search for lower electronic states, in the DFT code, 4 runs (108 to 109 atoms): 389 to 786 s each on 8 vCPUs (AMD EPYC, AMD EPYC 9755).", "r²SCAN single point, with a search for lower electronic states, in the DFT code (108 atoms): 371 s on 16 vCPUs (AMD EPYC)."]}